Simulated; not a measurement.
{"material": "Ibam Ba₂ZnAs₂(010) on R-3c TeO₃(10-11)", "family": "junctions of semiconductors and insulators", "design": {"substrate": "TeO3", "film": "Ba2ZnAs2", "fit": 1}, "method": "One abrupt interface between two stoichiometric slabs in vacuum, at 0 K, with the film strained to the substrate. Indices are on the axes of each space group's standard setting. Each crystal was relaxed beforehand in r²SCAN+rVV10 in VASP. The learned potential PET-MAD ranked its faces and endings, and with D3 chose the arrangement, and but for magnetic metals and some other magnets set the film's thinning and inner displacements and each slab's far face, which DFT holds as they are. r²SCAN+rVV10 in our DFT code (PAW, 480 eV, dipole correction) relaxed up to 6 Å on each side of the interface, and the same atoms of each slab alone, for up to three pairs of endings. The values are those of the pair with the highest work of separation less the cost of its two cuts, which is the potential's less what the bare slabs gain in DFT. Band edges are those of the unstrained bulk crystals in HSE06, plus any spin–orbit shift from r²SCAN in VASP, lined up by the atoms' potentials in each slab's middle, and followed to the interface along any field there.", "check_against_measurements": {"summary": "The valence offsets were compared with published measurements on 103 pairs, whatever face was measured, and the conduction offsets on 40, many of them derived from measured gaps. They were 0.91 and 0.93 eV off (root mean square). Half of the valence offsets were within 0.38 eV, but 19 missed by over 1 eV, and the worst by 3.9 eV. Sorted afterwards, those with a face that is said to be made neutral by a partly filled plane, or with a warning of a field, did no better than predicting no change, and those with a gap of over 6 eV were about 1.2 eV off. The work and the dipole are unchecked. About a fifth of the library was added after this comparison: most of its magnets, ordered alloys and semimetals, every crystal of over 24 atoms, and those with Pr, Nd or a noble gas.", "properties": {"valence offset": {"bar": "missed, with a mean error in a change of 0.92 eV, against a bar of 0.35 and 1.76 for predicting no change", "least_change_taken_as_resolved": "0.95 eV"}, "conduction offset": {"bar": "missed, with a mean error in a change of 0.70 eV, against a bar of 0.35 and 1.42 for predicting no change", "least_change_taken_as_resolved": "0.95 eV"}}}, "known_limit": "Our DFT code often warns that a k-mesh, which is shifted off Γ, lacks the crystal's symmetry. For 107 bulk crystals with that warning, the HSE06 gaps were within 0.1 eV of VASP's. Its effect on the slabs is untested.", "warnings": ["Nothing tests how far the two crystals would react in time, or whether this interface could be grown. Other faces, endings or oxygen contents can give very different values."], "caution": "Some of these results are doubtful; see the notes after them.", "substrate": {"formula": "TeO3", "space_group": "R-3c", "lattice_lengths_A": [4.883, 4.883, 13.041], "face": "(10-11)", "cells_in_the_ending": 2, "outer_planes_before_relaxing": "O, O₂ at 0.6 Å, Te₂ at 1.0 Å, O₂ at 1.4 Å", "on_the_relaxed_bare_face": "each element's outermost atom lies at a depth of 0.0 Å for O and 1.2 Å for Te", "hse06_gap_eV": 3.15, "r2scan_rvv10_gap_without_spin_orbit_coupling_eV": 2.13, "spin_orbit_coupling_included": true, "bare_ionisation_energy_eV": 9.28, "bare_electron_affinity_eV": 6.14}, "film": {"formula": "Ba2ZnAs2", "space_group": "Ibam", "lattice_lengths_A": [6.881, 13.437, 6.543], "face": "(010)", "cells_in_the_ending": 1, "outer_planes_before_relaxing": "Ba₂, As₂ at 0.4 Å, Zn₂ at 1.9 Å", "on_the_relaxed_bare_face": "each element's outermost atom lies at a depth of 0.0 Å for Ba, 0.4 Å for As and 1.8 Å for Zn", "note": "The lattice lengths are the unstrained crystal's, and the bare levels the strained film's.", "hse06_gap_eV": 1.12, "r2scan_rvv10_gap_without_spin_orbit_coupling_eV": 0.87, "spin_orbit_coupling_included": true, "bare_ionisation_energy_eV": 2.92, "bare_electron_affinity_eV": 1.8}, "fit": "2 cells of Ba₂ZnAs₂(010) on 4 of TeO₃(10-11), with [10-1] along [10-1-2], in 89.3 Å² and 224 atoms; the film is strained by +3.8% and −4.5% in the plane and +0.5% along its normal", "values": {"valence_offset_eV": 3.01, "conduction_offset_eV": 0.98, "work_of_separation_J_per_m2": 2.68, "shortest_distance_across_A": 1.76, "interface_dipole_eV": -3.36, "alignment": "staggered (type II), with the lower conduction edge in TeO₃ and the higher valence edge in Ba₂ZnAs₂"}, "standard_errors": {"valence_offset_eV": 0.2, "conduction_offset_eV": 0.2, "interface_dipole_eV": 0.2}, "definitions": {"valence_offset_eV": "The film's valence edge less the substrate's.", "conduction_offset_eV": "The film's conduction edge less the substrate's.", "work_of_separation_J_per_m2": "The energy to part the interface into two relaxed slabs, with the film still strained.", "shortest_distance_across_A": "The shortest distance between an atom of the substrate and one of the film.", "interface_dipole_eV": "How far joining raises the film's levels against the substrate's, from where a common vacuum level puts them.", "standard_errors": "Rough allowances for tied endings, a field in a slab, charge in r²SCAN's bands or a semimetal's gap on the k-mesh. They aren't statistical, and leave out the method's own error."}, "search": ["the learned potential PET-MAD, with D3's dispersion, relaxed 32 placings, and has a work of separation of 2.75 J/m² for this one", "TeO₃(10-11) is made neutral by a partly filled outer plane, and ends, before relaxing and in 2 cells of its face, in O, O₂ at 0.6 Å, Te₂ at 1.0 Å, O₂ at 1.4 Å", "Ba₂ZnAs₂ ends, before relaxing and in one cell of its face, in Ba₂, As₂ at 0.4 Å, Zn₂ at 1.9 Å"], "other_endings": [], "bonding": "shortest distance across 1.76 Å (As–O, the film's atom first); contacts within 1.17 times their covalent radii and 0.7 Å of both atoms' shortest: As–O 3.4 per nm² at 1.76–1.85 Å, Ba–O 11.2 per nm² at 2.46–3.11 Å", "structure": {"cell_A": [[0.0, 9.14, 0.0], [-9.766, 0.0, 0.0], [0.0, 0.0, 57.6]], "symbols": "O O O Te Te O O O O O O Te Te O O O O O O Te Te O O O O O O Te Te O O O O O O Te Te O O O O O O Te Te O O O O O O Te Te O O O O O O Te Te O O O O O O Te Te O O O O O O Te Te O O O O O O Te Te O O O O O O Te Te O O O O O O Te Te O O O O O O Te Te O O O O O O Te Te O O O O O O Te Te O O O O O O Te Te O O O O O O Te Te O O O Ba Ba As As Zn Zn As As Ba Ba Ba Ba As As Zn Zn As As Ba Ba Ba Ba As As Zn Zn As As Ba Ba Ba Ba As As Zn Zn As As Ba Ba Ba Ba As As Zn Zn As As Ba Ba Ba Ba As As Zn Zn As As Ba Ba Ba Ba As As Zn Zn As As Ba Ba Ba Ba As As Zn Zn As As Ba Ba", "substrate_atoms": 144, "positions_from_the_learned_potential_A": [[-4.56, 8.35, 6.51], [-3.84, 1.89, 6.59], [-0.16, 7.19, 6.87], [-9.71, 0.93, 7.76], [-2.5, 5.6, 7.79], [-1.66, 0.05, 8.15], [-4.05, 4.58, 8.1], [-0.73, 2.49, 8.66], [-3.14, 7.11, 8.71], [-4.0, 0.4, 9.4], [-1.56, 4.99, 9.31], [-9.76, 3.9, 9.77], [-2.4, 8.54, 9.83], [-3.29, 2.91, 10.17], [-0.84, 7.5, 10.17], [-1.65, 0.86, 10.79], [-4.14, 5.4, 10.72], [-0.85, 3.31, 11.37], [-3.28, 7.87, 11.39], [-2.43, 2.3, 11.82], [-9.76, 6.85, 11.81], [-4.0, 1.29, 12.21], [-1.57, 5.85, 12.21], [-3.13, 3.76, 12.82], [-0.69, 8.33, 12.82], [-1.56, 1.66, 13.39], [-4.01, 6.23, 13.39], [-2.44, 5.23, 13.83], [-0.0, 0.66, 13.83], [-0.88, 4.23, 14.27], [-3.32, 8.8, 14.27], [-4.2, 2.13, 14.83], [-1.76, 6.69, 14.83], [-3.32, 4.59, 15.4], [-0.88, 0.02, 15.4], [-0.0, 3.59, 15.84], [-2.44, 8.16, 15.84], [-1.56, 2.59, 16.28], [-4.01, 7.16, 16.28], [-0.69, 5.06, 16.84], [-3.13, 0.49, 16.84], [-4.01, 2.96, 17.41], [-1.56, 7.53, 17.41], [-0.0, 6.53, 17.85], [-2.44, 1.96, 17.85], [-3.32, 5.53, 18.29], [-0.88, 0.96, 18.29], [-1.76, 3.43, 18.85], [-4.2, 8.0, 18.85], [-0.88, 5.91, 19.44], [-3.32, 1.37, 19.5], [-2.44, 4.9, 19.88], [-9.74, 0.36, 19.81], [-4.03, 3.92, 20.42], [-1.6, 8.54, 20.21], [-3.17, 6.36, 21.0], [-0.75, 1.78, 20.89], [-1.54, 4.3, 21.5], [-3.96, 8.75, 21.58], [-2.25, 7.86, 21.83], [-9.74, 3.2, 21.9], [-0.64, 6.78, 21.83], [-3.35, 2.23, 22.42], [-4.28, 4.74, 23.26], [-1.57, 0.19, 22.92], [-2.35, 7.0, 23.6], [-0.84, 2.95, 23.56], [-0.22, 6.0, 23.49], [-2.61, 1.46, 24.0], [-1.92, 5.78, 26.25], [-3.81, 0.14, 24.71], [-3.08, 2.84, 26.22], [-9.45, 8.35, 6.51], [-8.72, 1.89, 6.59], [-5.05, 7.19, 6.87], [-4.83, 0.93, 7.76], [-7.38, 5.6, 7.79], [-6.54, 0.05, 8.15], [-8.93, 4.58, 8.1], [-5.62, 2.49, 8.66], [-8.02, 7.11, 8.71], [-8.88, 0.4, 9.4], [-6.44, 4.99, 9.31], [-4.88, 3.9, 9.77], [-7.28, 8.54, 9.83], [-8.17, 2.91, 10.17], [-5.72, 7.5, 10.17], [-6.53, 0.86, 10.79], [-9.03, 5.4, 10.72], [-5.73, 3.31, 11.37], [-8.16, 7.87, 11.39], [-7.32, 2.3, 11.82], [-4.87, 6.85, 11.81], [-8.89, 1.29, 12.21], [-6.45, 5.85, 12.21], [-8.01, 3.76, 12.82], [-5.57, 8.33, 12.82], [-6.45, 1.66, 13.39], [-8.89, 6.23, 13.39], [-7.32, 5.23, 13.83], [-4.88, 0.66, 13.83], [-5.76, 4.23, 14.27], [-8.2, 8.8, 14.27], [-9.08, 2.13, 14.83], [-6.64, 6.69, 14.83], [-8.2, 4.59, 15.4], [-5.76, 0.02, 15.4], [-4.88, 3.59, 15.84], [-7.32, 8.16, 15.84], [-6.45, 2.59, 16.28], [-8.89, 7.16, 16.28], [-5.57, 5.06, 16.84], [-8.01, 0.49, 16.84], [-8.89, 2.96, 17.41], [-6.45, 7.53, 17.41], [-4.88, 6.53, 17.85], [-7.32, 1.96, 17.85], [-8.2, 5.53, 18.29], [-5.76, 0.96, 18.29], [-6.64, 3.43, 18.85], [-9.08, 8.0, 18.85], [-5.74, 5.88, 19.48], [-8.14, 1.32, 19.49], [-7.34, 4.89, 19.85], [-4.89, 0.32, 19.91], [-8.9, 3.81, 20.28], [-6.41, 8.4, 20.49], [-8.14, 6.4, 20.79], [-5.61, 1.72, 21.03], [-6.5, 4.2, 21.45], [-8.93, 8.93, 21.49], [-7.51, 7.78, 21.94], [-4.93, 3.26, 21.99], [-6.36, 6.41, 22.6], [-8.21, 2.14, 22.43], [-8.78, 4.69, 22.8], [-6.78, 9.04, 23.25], [-8.63, 7.32, 23.61], [-5.75, 2.67, 23.58], [-4.65, 6.64, 23.44], [-7.63, 1.45, 24.12], [-5.23, 6.42, 25.21], [-9.23, 0.85, 24.91], [-7.74, 3.07, 26.86], [-2.77, 2.21, 51.09], [-2.37, 6.42, 51.09], [-4.73, 8.73, 50.62], [-5.29, 4.48, 50.62], [-2.57, 8.89, 49.11], [-5.02, 6.61, 49.25], [-2.86, 6.77, 47.79], [-2.28, 1.87, 47.79], [-4.74, 4.06, 47.32], [-5.28, 0.02, 47.32], [-2.83, 6.86, 44.39], [-2.31, 1.77, 44.39], [-4.72, 4.13, 43.96], [-5.3, 9.06, 43.96], [-7.45, 8.88, 42.45], [-5.01, 2.03, 42.56], [-2.86, 2.2, 41.05], [-2.28, 6.42, 41.05], [-4.75, 8.62, 40.62], [-5.27, 4.57, 40.62], [-2.83, 2.29, 37.64], [-2.31, 6.34, 37.64], [-4.72, 8.7, 37.21], [-5.3, 4.49, 37.21], [-2.57, 8.88, 35.7], [-5.01, 6.6, 35.81], [-2.86, 6.77, 34.3], [-2.28, 1.85, 34.3], [-4.75, 4.05, 33.87], [-5.27, 0.0, 33.87], [-2.92, 6.73, 30.94], [-2.35, 1.6, 31.01], [-4.88, 3.98, 30.6], [-5.22, 9.04, 30.45], [-2.85, 3.99, 29.11], [-0.21, 6.43, 29.04], [-2.93, 1.87, 27.73], [-2.5, 6.07, 27.87], [-5.12, 8.39, 26.76], [-5.37, 3.97, 25.86], [-7.65, 6.78, 51.09], [-7.26, 1.85, 51.09], [-9.62, 4.16, 50.62], [-0.41, 9.05, 50.62], [-7.45, 4.32, 49.11], [-0.13, 2.04, 49.25], [-7.74, 2.2, 47.79], [-7.16, 6.44, 47.79], [-9.62, 8.63, 47.32], [-0.4, 4.59, 47.32], [-7.72, 2.29, 44.39], [-7.19, 6.34, 44.39], [-9.6, 8.7, 43.96], [-0.42, 4.49, 43.96], [-2.57, 4.31, 42.45], [-0.13, 6.6, 42.56], [-7.74, 6.77, 41.05], [-7.16, 1.85, 41.05], [-9.63, 4.05, 40.62], [-0.39, 0.0, 40.62], [-7.72, 6.86, 37.64], [-7.19, 1.77, 37.64], [-9.6, 4.13, 37.21], [-0.42, 9.06, 37.21], [-7.45, 4.31, 35.7], [-0.13, 2.03, 35.81], [-7.74, 2.2, 34.3], [-7.16, 6.42, 34.3], [-9.63, 8.62, 33.87], [-0.39, 4.57, 33.87], [-7.8, 2.15, 30.91], [-7.17, 6.42, 30.63], [-0.01, 8.54, 30.62], [-0.59, 4.38, 30.48], [-8.53, 8.89, 28.54], [-5.08, 1.98, 29.08], [-8.19, 6.77, 27.45], [-7.14, 1.64, 27.67], [-0.43, 3.57, 26.18], [-1.05, 8.27, 25.82]], "relaxed_positions_A": [[-4.56, 8.35, 6.51], [-3.84, 1.89, 6.59], [-0.16, 7.19, 6.87], [-9.71, 0.93, 7.76], [-2.5, 5.6, 7.79], [-1.66, 0.05, 8.15], [-4.05, 4.58, 8.1], [-0.73, 2.49, 8.66], [-3.14, 7.11, 8.71], [-4.0, 0.4, 9.4], [-1.56, 4.99, 9.31], [-9.76, 3.9, 9.77], [-2.4, 8.54, 9.83], [-3.29, 2.91, 10.17], [-0.84, 7.5, 10.17], [-1.65, 0.86, 10.79], [-4.14, 5.4, 10.72], [-0.85, 3.31, 11.37], [-3.28, 7.87, 11.39], [-2.43, 2.3, 11.82], [-9.76, 6.85, 11.81], [-4.0, 1.29, 12.21], [-1.57, 5.85, 12.21], [-3.13, 3.76, 12.82], [-0.69, 8.33, 12.82], [-1.56, 1.66, 13.39], [-4.01, 6.23, 13.39], [-2.44, 5.23, 13.83], [0.0, 0.66, 13.83], [-0.88, 4.23, 14.27], [-3.32, 8.8, 14.27], [-4.2, 2.13, 14.83], [-1.76, 6.69, 14.83], [-3.32, 4.59, 15.4], [-0.88, 0.02, 15.4], [0.0, 3.59, 15.84], [-2.44, 8.16, 15.84], [-1.56, 2.59, 16.28], [-4.01, 7.16, 16.28], [-0.69, 5.06, 16.84], [-3.13, 0.49, 16.84], [-4.01, 2.96, 17.41], [-1.56, 7.53, 17.41], [0.0, 6.53, 17.85], [-2.44, 1.96, 17.85], [-3.32, 5.53, 18.29], [-0.88, 0.96, 18.29], [-1.76, 3.43, 18.85], [-4.2, 8.0, 18.85], [-0.88, 5.88, 19.4], [-3.35, 1.35, 19.44], [-2.44, 4.89, 19.88], [-9.74, 0.35, 19.82], [-3.98, 3.89, 20.43], [-1.58, 8.53, 20.15], [-3.15, 6.39, 20.9], [-0.7, 1.78, 20.88], [-1.5, 4.3, 21.46], [-3.89, 8.84, 21.5], [-2.25, 7.89, 21.78], [-9.7, 3.18, 21.92], [-0.68, 6.78, 21.77], [-3.32, 2.32, 22.55], [-4.29, 4.79, 23.14], [-1.62, 0.16, 22.89], [-2.5, 6.98, 23.5], [-0.82, 3.04, 23.55], [-0.35, 5.92, 23.42], [-2.66, 1.42, 24.11], [-1.74, 5.8, 26.09], [-3.99, 0.22, 24.59], [-3.23, 2.83, 25.88], [-9.45, 8.35, 6.51], [-8.72, 1.89, 6.59], [-5.05, 7.19, 6.87], [-4.83, 0.93, 7.76], [-7.38, 5.6, 7.79], [-6.54, 0.05, 8.15], [-8.93, 4.58, 8.1], [-5.62, 2.49, 8.66], [-8.02, 7.11, 8.71], [-8.88, 0.4, 9.4], [-6.44, 4.99, 9.31], [-4.88, 3.9, 9.77], [-7.28, 8.54, 9.83], [-8.17, 2.91, 10.17], [-5.72, 7.5, 10.17], [-6.53, 0.86, 10.79], [-9.03, 5.4, 10.72], [-5.73, 3.31, 11.37], [-8.16, 7.87, 11.39], [-7.32, 2.3, 11.82], [-4.87, 6.85, 11.81], [-8.89, 1.29, 12.21], [-6.45, 5.85, 12.21], [-8.01, 3.76, 12.82], [-5.57, 8.33, 12.82], [-6.45, 1.66, 13.39], [-8.89, 6.23, 13.39], [-7.32, 5.23, 13.83], [-4.88, 0.66, 13.83], [-5.76, 4.23, 14.27], [-8.2, 8.8, 14.27], [-9.08, 2.13, 14.83], [-6.64, 6.69, 14.83], [-8.2, 4.59, 15.4], [-5.76, 0.02, 15.4], [-4.88, 3.59, 15.84], [-7.32, 8.16, 15.84], [-6.45, 2.59, 16.28], [-8.89, 7.16, 16.28], [-5.57, 5.06, 16.84], [-8.01, 0.49, 16.84], [-8.89, 2.96, 17.41], [-6.45, 7.53, 17.41], [-4.88, 6.53, 17.85], [-7.32, 1.96, 17.85], [-8.2, 5.53, 18.29], [-5.76, 0.96, 18.29], [-6.64, 3.43, 18.85], [-9.08, 8.0, 18.85], [-5.76, 5.89, 19.44], [-8.15, 1.3, 19.45], [-7.33, 4.89, 19.87], [-4.9, 0.32, 19.93], [-8.86, 3.8, 20.29], [-6.35, 8.36, 20.62], [-8.09, 6.4, 20.8], [-5.56, 1.75, 21.0], [-6.44, 4.27, 21.44], [-8.93, 8.91, 21.46], [-7.55, 7.75, 22.04], [-4.9, 3.28, 22.01], [-6.57, 6.41, 22.94], [-8.21, 2.13, 22.46], [-8.81, 4.73, 22.73], [-6.88, 9.05, 23.31], [-8.82, 7.32, 23.62], [-5.79, 2.74, 23.56], [-4.66, 6.68, 23.36], [-7.6, 1.5, 24.2], [-4.9, 6.46, 25.17], [-9.24, 0.99, 24.92], [-7.76, 3.04, 26.71], [-2.82, 2.09, 50.98], [-2.42, 6.3, 50.97], [-4.78, 8.61, 50.51], [-5.34, 4.35, 50.51], [-2.62, 8.77, 49.0], [-5.06, 6.48, 49.14], [-2.9, 6.64, 47.68], [-2.33, 1.74, 47.68], [-4.78, 3.93, 47.21], [-5.33, -0.11, 47.21], [-2.88, 6.73, 44.28], [-2.35, 1.64, 44.28], [-4.77, 4.01, 43.84], [-5.35, 8.93, 43.84], [-7.5, 8.76, 42.34], [-5.06, 1.9, 42.44], [-2.91, 2.08, 40.94], [-2.32, 6.29, 40.94], [-4.79, 8.5, 40.51], [-5.32, 4.44, 40.51], [-2.88, 2.16, 37.53], [-2.35, 6.21, 37.53], [-4.77, 8.58, 37.09], [-5.35, 4.36, 37.09], [-2.62, 8.76, 35.59], [-5.06, 6.47, 35.7], [-2.91, 6.65, 34.19], [-2.32, 1.72, 34.19], [-4.79, 3.93, 33.76], [-5.32, -0.13, 33.76], [-2.88, 6.68, 30.79], [-2.36, 1.59, 30.86], [-4.8, 3.95, 30.42], [-5.23, 9.02, 30.32], [-2.8, 4.0, 28.85], [-0.18, 6.39, 28.89], [-2.97, 1.89, 27.45], [-2.46, 6.14, 27.66], [-5.08, 8.39, 26.74], [-5.47, 4.08, 25.86], [-7.7, 6.66, 50.98], [-7.3, 1.73, 50.97], [-9.66, 4.04, 50.51], [-0.45, 8.92, 50.51], [-7.5, 4.2, 49.0], [-0.18, 1.91, 49.14], [-7.79, 2.07, 47.68], [-7.21, 6.31, 47.68], [-9.67, 8.5, 47.21], [-0.44, 4.46, 47.21], [-7.76, 2.16, 44.28], [-7.24, 6.21, 44.28], [-9.65, 8.58, 43.84], [-0.46, 4.36, 43.84], [-2.62, 4.19, 42.34], [-0.18, 6.47, 42.44], [-7.79, 6.65, 40.94], [-7.21, 1.72, 40.94], [-9.68, 3.93, 40.51], [-0.44, -0.13, 40.51], [-7.76, 6.73, 37.53], [-7.24, 1.64, 37.53], [-9.65, 4.01, 37.09], [-0.46, 8.93, 37.09], [-7.5, 4.19, 35.59], [-0.18, 1.9, 35.7], [-7.79, 2.08, 34.19], [-7.21, 6.29, 34.19], [-9.68, 8.5, 33.76], [-0.44, 4.44, 33.76], [-7.77, 2.1, 30.78], [-7.16, 6.32, 30.6], [0.01, 8.51, 30.48], [-0.53, 4.3, 30.3], [-8.36, 8.77, 28.49], [-5.06, 1.98, 28.91], [-8.06, 6.65, 27.38], [-7.13, 1.61, 27.56], [-0.44, 3.55, 26.22], [-0.81, 8.25, 25.79]], "largest_force_eV_per_A": 0.047}, "notes_on_the_results": {"warnings": ["The slab of TeO₃ carries a field, by which its levels are put 0.17 eV higher at the interface than in its middle. The values are less sure for that.", "Alone, the slab of TeO₃ has states deep in its gap, as a face that isn't fully reconstructed does. Its bare levels, the dipole and the work may therefore be far from a real surface's, and so may the line-up where the crystals hardly bond.", "In r²SCAN's narrower gaps the two crystals' bands overlap, so charge that passes between them may make the offsets too small.", "The joined cell has rearranged, moving an atom of O in TeO₃ by 2.2 Å and an atom of Ba in Ba₂ZnAs₂ by 1.5 Å, and another search could end elsewhere.", "The crystals have begun to react or mix, and the values include that. These atoms have lost at least half of their shortest bonds to their own crystal, and are bonded to the other: 1 O of TeO₃ (from Te to Ba) and 2 O of TeO₃ (from Te to As).", "Alone, the slab of TeO₃ has rearranged, moving an atom of O by 1.3 Å. Its bare levels are that slab's, and the work is measured against it."]}, "run_times": ["structure search with the learned potential PET-MAD and D3 (224 atoms): 802 s on 16 vCPUs (AMD EPYC).", "r²SCAN+rVV10 potentials and edges of a bulk crystal in our DFT code, 2 runs (8 to 10 atoms): 7 to 11 s each on 16 vCPUs (AMD EPYC, Intel Xeon).", "HSE06 band edges of a bulk crystal in our DFT code, 2 runs (8 to 10 atoms): 11 to 13 s each on 16 vCPUs (AMD EPYC).", "r²SCAN+rVV10 relaxation of a slab in our DFT code, 3 runs (80 to 224 atoms): 233 to 1,468 s each on 16 vCPUs (AMD EPYC, Intel Xeon).", "r²SCAN+rVV10 single point of a slab in our DFT code, 3 runs (80 to 224 atoms): 51 to 390 s each on 16 vCPUs (AMD EPYC, Intel Xeon)."]}